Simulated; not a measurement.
{"material": "Ccce AuSn₄(010) on Fm-3m PbTe(100)", "family": "metals on semiconductors and insulators", "design": {"substrate": "PbTe", "film": "AuSn4", "fit": 1}, "method": "One abrupt interface between two stoichiometric slabs in vacuum, at 0 K, with the film strained to the substrate. Indices are on the axes of each space group's standard setting. Each crystal was relaxed beforehand in r²SCAN+rVV10 in VASP. The learned potential PET-MAD ranked its faces and endings, and with D3 chose the arrangement, and but for magnetic metals and some other magnets set the film's thinning and inner displacements and each slab's far face, which DFT holds as they are. r²SCAN+rVV10 in our DFT code (PAW, 480 eV, dipole correction) relaxed up to 6 Å on each side of the interface, and the same atoms of each slab alone, for up to three pairs of endings. The values are those of the pair with the highest work of separation less the cost of its two cuts, which is the potential's less what the bare slabs gain in DFT. Band edges are those of the unstrained bulk crystals in HSE06, plus any spin–orbit shift, lined up by the atoms' potentials in each slab's middle, and followed to the interface along any field there. The spin–orbit shifts of PbTe are HSE06's own, on that build. They're how far the whole zone's edges move, against the mean potential, when the coupling is turned on.", "check_against_measurements": {"summary": "The barriers were compared with published measurements on 249 pairs, whatever face was measured and with a pair's two barriers related by its measured gap, and were 0.45 eV off for electrons and 0.53 for holes (root mean square), with the largest misses on wide gaps. Their differences between two substrates under one metal beat predicting none, though for electrons only narrowly without the gaps of over 5 eV, but those between two metals on one substrate didn't: they were 0.44 eV off against 0.38, though 70% of those measured at 0.2 eV or more had the right sign. The works were compared with those of 62 pairs, mostly from liquid drops on ceramics or glass and then raised by 28% (the median by which the solid metals' calculated surface energies exceed their liquids' measured surface tensions), and were 0.76 J/m² too high on average, most of all on nitrides, SiC and diamond, and their differences were worse than predicting none (1.04 against 0.54 J/m²). The dipole is unchecked. Where two metals' barriers were calculated to differ by 0.65 eV or more, the measured difference was typically a third of that, so a ranking of metals is the calculation's, and may not hold in real contacts. The 25 electron barriers that were calculated at 0.6 eV or less, with 1.5 eV or more for holes, were 0.5 eV too low on average. About a fifth of the library was added after this comparison: most of its magnets, ordered alloys and semimetals, every crystal of over 24 atoms, and those with Pr, Nd or a noble gas. Eleven electron barriers with those metals, seven of them Cr's, were then 0.77 eV off, or 0.43 without Cr on BN, which was 2.2 eV too low. Three more were stopped unfinished.", "properties": {"electron barrier": {"bar": "missed, with an error in a change of substrate of 0.63 eV, against a bar of 0.40 and 1.31 for predicting no change", "least_change_taken_as_resolved": "0.65 eV"}, "hole barrier": {"bar": "missed, with an error in a change of substrate of 0.80 eV, against a bar of 0.40 and 1.71 for predicting no change", "least_change_taken_as_resolved": "0.8 eV"}}, "failed": {"a barrier's change between two metals on one substrate": "an error of 0.44 eV, against a bar of 0.40 and 0.38 for predicting no change", "work of separation": "an error in a change of 1.04 J/m², against a bar of 0.45 and 0.54 for predicting no change"}}, "known_limit": "Against measurements of liquid metals on crystals with a gap, this method's works of separation did worse than predicting no change. They are those of ideal, clean faces, and can be many times the measured ones, above all on diamond, SiC and nitrides. Our DFT code often warns that a k-mesh, which is shifted off Γ, lacks the crystal's symmetry. For 107 bulk crystals with that warning, the HSE06 gaps were within 0.1 eV of VASP's. Its effect on the slabs is untested.", "warnings": ["Nothing tests how far the two crystals would react in time, or whether this interface could be grown. Other faces, endings or oxygen contents can give very different values."], "caution": "Some of these results are doubtful; see the notes after them.", "substrate": {"formula": "PbTe", "space_group": "Fm-3m", "lattice_lengths_A": [6.508, 6.508, 6.508], "face": "(100)", "cells_in_the_ending": 1, "outer_planes_before_relaxing": "PbTe, PbTe at 3.3 Å", "on_the_relaxed_bare_face": "each element's outermost atom lies at a depth of 0.0 Å for Te and 0.2 Å for Pb", "hse06_gap_eV": 0.2, "r2scan_rvv10_gap_without_spin_orbit_coupling_eV": 1.03, "spin_orbit_coupling_included": true, "bare_ionisation_energy_eV": 4.7, "bare_electron_affinity_eV": 4.5}, "film": {"formula": "AuSn4", "space_group": "Ccce", "lattice_lengths_A": [6.533, 11.803, 6.516], "face": "(010)", "cells_in_the_ending": 1, "outer_planes_before_relaxing": "Au, Sn₄ at 1.5 Å (the cut goes through a plane of Au₂, and leaves it partly filled, with Au)", "on_the_relaxed_bare_face": "each element's outermost atom lies at a depth of 0.0 Å for Au and 0.5 Å for Sn", "note": "The lattice lengths are the unstrained crystal's, and the bare levels the strained film's.", "bare_work_function_eV": 4.35}, "fit": "1 cell of AuSn₄(010) on 2 of PbTe(100), with [100] along [001], in 42.4 Å² and 48 atoms; the film is strained by −0.1% and −0.4% in the plane and +0.4% along its normal", "values": {"electron_barrier_eV": null, "hole_barrier_eV": null, "work_of_separation_J_per_m2": 0.55, "shortest_distance_across_A": 2.92, "interface_dipole_eV": null}, "standard_errors": {"electron_barrier_eV": null, "hole_barrier_eV": null, "interface_dipole_eV": null}, "definitions": {"electron_barrier_eV": "The substrate's conduction edge less the Fermi level.", "hole_barrier_eV": "The Fermi level less the substrate's valence edge.", "work_of_separation_J_per_m2": "The energy to part the interface into two relaxed slabs, with the film still strained.", "shortest_distance_across_A": "The shortest distance between an atom of the substrate and one of the film.", "interface_dipole_eV": "How far joining raises the film's levels against the substrate's, from where a common vacuum level puts them.", "standard_errors": "Rough allowances for tied endings, a field in a slab, charge in r²SCAN's bands or a semimetal's gap on the k-mesh. They aren't statistical, and leave out the method's own error."}, "search": ["the learned potential PET-MAD, with D3's dispersion, relaxed 32 placings, and has a work of separation of 0.56 J/m² for this one", "PbTe ends, before relaxing and in one cell of its face, in PbTe, PbTe at 3.3 Å", "AuSn₄ ends, before relaxing and in one cell of its face, in Au, Sn₄ at 1.5 Å (the cut goes through a plane of Au₂, and leaves it partly filled, with Au)"], "other_endings": [], "bonding": "shortest distance across 2.92 Å (Au–Te, the film's atom first); contacts within 1.17 times their covalent radii and 0.7 Å of both atoms' shortest: Au–Te 2.4 per nm² at 2.92 Å, Au–Pb 2.4 per nm² at 3.27 Å", "structure": {"cell_A": [[4.602, 4.602, 0.0], [-4.602, 4.602, 0.0], [0.0, 0.0, 46.08]], "symbols": "Pb Te Pb Te Pb Te Pb Te Pb Te Pb Te Pb Te Pb Te Pb Te Pb Te Pb Te Pb Te Pb Te Pb Te Au Sn Sn Sn Sn Sn Sn Sn Sn Au Au Sn Sn Sn Sn Sn Sn Sn Sn Au", "substrate_atoms": 28, "positions_from_the_learned_potential_A": [[-0.01, 0.01, 7.09], [2.3, 2.3, 6.94], [-2.3, 6.9, 10.06], [-0.0, 9.2, 10.16], [0.0, 0.0, 13.45], [2.3, 2.3, 13.45], [2.3, 2.3, 16.7], [0.0, 0.0, 16.7], [0.0, 0.0, 19.96], [2.3, 2.3, 19.96], [2.26, 2.29, 23.31], [-0.02, 9.17, 23.29], [-4.51, 4.6, 26.51], [2.26, 2.3, 26.42], [-0.01, 4.61, 7.09], [2.3, 6.9, 6.94], [-2.3, 2.3, 10.06], [-0.0, 4.6, 10.16], [0.0, 4.6, 13.45], [2.3, 6.9, 13.45], [2.3, 6.9, 16.7], [0.0, 4.6, 16.7], [0.0, 4.6, 19.96], [2.3, 6.9, 19.96], [2.25, 6.84, 23.18], [-0.04, 4.58, 23.21], [0.02, 4.7, 26.5], [2.33, 6.87, 26.33], [1.37, 1.57, 39.14], [-1.21, 1.55, 38.67], [-0.64, 6.19, 38.69], [1.35, 4.17, 38.73], [-3.21, 3.57, 38.72], [-0.13, 1.57, 35.87], [-1.7, 6.17, 35.88], [1.38, 4.65, 35.84], [1.38, 7.69, 35.83], [3.68, 3.87, 34.32], [-0.92, 3.87, 34.31], [1.37, 3.14, 32.74], [-3.24, 4.68, 32.74], [2.88, 6.18, 32.78], [-0.15, 6.17, 32.74], [1.45, 3.57, 29.81], [-3.22, 4.11, 29.86], [-0.68, 1.59, 30.02], [-1.11, 6.12, 29.94], [1.41, 6.13, 28.97]], "relaxed_positions_A": [[-0.01, 0.01, 7.09], [2.3, 2.3, 6.94], [-2.3, 6.9, 10.06], [-0.0, 9.2, 10.16], [0.0, 0.0, 13.45], [2.3, 2.3, 13.45], [2.3, 2.3, 16.7], [0.0, 0.0, 16.7], [0.0, 0.0, 19.96], [2.3, 2.3, 19.96], [2.25, 2.29, 23.29], [-0.04, 9.18, 23.27], [-4.59, 4.6, 26.41], [2.25, 2.29, 26.43], [-0.01, 4.61, 7.09], [2.3, 6.9, 6.94], [-2.3, 2.3, 10.06], [-0.0, 4.6, 10.16], [0.0, 4.6, 13.45], [2.3, 6.9, 13.45], [2.3, 6.9, 16.7], [0.0, 4.6, 16.7], [0.0, 4.6, 19.96], [2.3, 6.9, 19.96], [2.25, 6.86, 23.18], [-0.05, 4.57, 23.22], [0.02, 4.69, 26.46], [2.29, 6.88, 26.34], [1.43, 1.6, 39.13], [-1.16, 1.58, 38.65], [-0.59, 6.22, 38.67], [1.4, 4.2, 38.71], [-3.15, 3.6, 38.7], [-0.08, 1.61, 35.85], [-1.65, 6.21, 35.86], [1.43, 4.68, 35.82], [1.43, 7.73, 35.81], [3.73, 3.9, 34.3], [-0.87, 3.9, 34.29], [1.42, 3.16, 32.77], [-3.19, 4.7, 32.79], [2.94, 6.2, 32.78], [-0.1, 6.2, 32.74], [1.46, 3.59, 29.85], [-3.18, 4.11, 29.93], [-0.63, 1.58, 30.01], [-1.09, 6.15, 29.94], [1.44, 6.15, 29.03]], "largest_force_eV_per_A": 0.023}, "notes_on_the_results": {"warnings": ["Spin–orbit coupling may close or invert PbTe's gap, so its edges may be out by a few tenths of an eV.", "The comparison with measurements had no search of the whole zone, and took every spin–orbit shift from r²SCAN, so it doesn't test how the edges of PbTe are found here."], "why_null": "Values of electron_barrier_eV, hole_barrier_eV and interface_dipole_eV that aren't known to be sound are left out."}, "run_times": ["structure search with the learned potential PET-MAD and D3 (48 atoms): 84 s on 16 vCPUs (AMD EPYC).", "r²SCAN+rVV10 potentials and edges of a bulk crystal in our DFT code (2 atoms): 8 s on 16 vCPUs (Intel Xeon).", "HSE06 band edges of a bulk crystal in our DFT code (2 atoms): 7 s on 16 vCPUs (AMD EPYC).", "r²SCAN+rVV10 relaxation of a slab in our DFT code, 3 runs (20 to 48 atoms): 28 to 127 s each on 16 vCPUs (AMD EPYC).", "r²SCAN+rVV10 single point of a slab in our DFT code, 3 runs (20 to 48 atoms): 33 to 96 s each on 16 vCPUs (AMD EPYC).", "HSE06 band edges of PbTe, at listed points and over the zone, in our DFT code (2 atoms): 8 s on 16 vCPUs (AMD EPYC).", "HSE06 band edges of PbTe over the zone, without and with spin–orbit coupling, each started from r²SCAN, in our DFT code (2 atoms): 23 s on 16 vCPUs (Intel Xeon)."]}